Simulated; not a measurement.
{"material": "P4/nmm LaSF(001) on I4/mmm SrO₂(001)", "family": "junctions of semiconductors and insulators", "design": {"substrate": "SrO2", "film": "LaSF", "fit": 1}, "method": "One abrupt interface between two stoichiometric slabs in vacuum, at 0 K, with the film strained to the substrate. Indices are on the axes of each space group's standard setting. Each crystal was relaxed beforehand in r²SCAN+rVV10 in VASP. The learned potential PET-MAD ranked its faces and endings, and with D3 chose the arrangement, and but for magnetic metals and some other magnets set the film's thinning and inner displacements and each slab's far face, which DFT holds as they are. r²SCAN+rVV10 in our DFT code (PAW, 480 eV, dipole correction) relaxed up to 6 Å on each side of the interface, and the same atoms of each slab alone, for up to three pairs of endings. The values are those of the pair with the highest work of separation less the cost of its two cuts, which is the potential's less what the bare slabs gain in DFT. Band edges are those of the unstrained bulk crystals in HSE06, plus any spin–orbit shift from r²SCAN in VASP, lined up by the atoms' potentials in each slab's middle, and followed to the interface along any field there.", "check_against_measurements": {"summary": "The valence offsets were compared with published measurements on 103 pairs, whatever face was measured, and the conduction offsets on 40, many of them derived from measured gaps. They were 0.91 and 0.93 eV off (root mean square). Half of the valence offsets were within 0.38 eV, but 19 missed by over 1 eV, and the worst by 3.9 eV. Sorted afterwards, those with a face that is said to be made neutral by a partly filled plane, or with a warning of a field, did no better than predicting no change, and those with a gap of over 6 eV were about 1.2 eV off. The work and the dipole are unchecked. About a fifth of the library was added after this comparison: most of its magnets, ordered alloys and semimetals, every crystal of over 24 atoms, and those with Pr, Nd or a noble gas.", "properties": {"valence offset": {"bar": "missed, with a mean error in a change of 0.92 eV, against a bar of 0.35 and 1.76 for predicting no change", "least_change_taken_as_resolved": "0.95 eV"}, "conduction offset": {"bar": "missed, with a mean error in a change of 0.70 eV, against a bar of 0.35 and 1.42 for predicting no change", "least_change_taken_as_resolved": "0.95 eV"}}}, "known_limit": "Our DFT code often warns that a k-mesh, which is shifted off Γ, lacks the crystal's symmetry. For 107 bulk crystals with that warning, the HSE06 gaps were within 0.1 eV of VASP's. Its effect on the slabs is untested.", "warnings": ["Nothing tests how far the two crystals would react in time, or whether this interface could be grown. Other faces, endings or oxygen contents can give very different values."], "substrate": {"formula": "SrO2", "space_group": "I4/mmm", "lattice_lengths_A": [3.532, 3.532, 6.64], "face": "(001)", "cells_in_the_ending": 1, "outer_planes_before_relaxing": "O, Sr at 0.7 Å, O at 1.5 Å", "on_the_relaxed_bare_face": "each element's outermost atom lies at a depth of 0.0 Å for O and 0.8 Å for Sr", "hse06_gap_eV": 4.7, "r2scan_rvv10_gap_without_spin_orbit_coupling_eV": 3.46, "spin_orbit_coupling_included": true, "bare_ionisation_energy_eV": 5.97, "bare_electron_affinity_eV": 1.27}, "film": {"formula": "LaSF", "space_group": "P4/nmm", "lattice_lengths_A": [4.039, 4.039, 6.932], "face": "(001)", "cells_in_the_ending": 1, "outer_planes_before_relaxing": "S, La at 0.8 Å, F₂ at 2.4 Å", "on_the_relaxed_bare_face": "each element's outermost atom lies at a depth of 0.0 Å for S, 0.9 Å for La and 2.6 Å for F", "note": "The lattice lengths are the unstrained crystal's, and the bare levels the strained film's.", "hse06_gap_eV": 2.35, "r2scan_rvv10_gap_without_spin_orbit_coupling_eV": 1.82, "spin_orbit_coupling_included": true, "bare_ionisation_energy_eV": 7.06, "bare_electron_affinity_eV": 4.71}, "fit": "4 cells of LaSF(001) on 5 of SrO₂(001), with [010] along [120], in 62.4 Å² and 162 atoms; the film is strained by −2.2% and −2.2% in the plane and +2.5% along its normal", "values": {"valence_offset_eV": -0.71, "conduction_offset_eV": -3.06, "work_of_separation_J_per_m2": 0.36, "shortest_distance_across_A": 2.91, "interface_dipole_eV": 0.38, "alignment": "staggered (type II), with the lower conduction edge in LaSF and the higher valence edge in SrO₂"}, "standard_errors": {}, "definitions": {"valence_offset_eV": "The film's valence edge less the substrate's.", "conduction_offset_eV": "The film's conduction edge less the substrate's.", "work_of_separation_J_per_m2": "The energy to part the interface into two relaxed slabs, with the film still strained.", "shortest_distance_across_A": "The shortest distance between an atom of the substrate and one of the film.", "interface_dipole_eV": "How far joining raises the film's levels against the substrate's, from where a common vacuum level puts them."}, "search": ["the learned potential PET-MAD, with D3's dispersion, relaxed 32 placings, and has a work of separation of 0.42 J/m² for this one", "SrO₂ ends, before relaxing and in one cell of its face, in O, Sr at 0.7 Å, O at 1.5 Å", "LaSF ends, before relaxing and in one cell of its face, in S, La at 0.8 Å, F₂ at 2.4 Å"], "other_endings": [], "bonding": "shortest distance across 2.91 Å (S–O, the film's atom first); contacts within 1.17 times their covalent radii and 0.7 Å of both atoms' shortest: La–Sr 1.6 per nm² at 4.44 Å", "structure": {"cell_A": [[3.532, 7.063, 0.0], [-7.063, 3.532, 0.0], [0.0, 0.0, 53.76]], "symbols": "O Sr O O Sr O O Sr O O Sr O O Sr O O Sr O O Sr O O Sr O O Sr O O Sr O O Sr O O Sr O O Sr O O Sr O O Sr O O Sr O O Sr O O Sr O O Sr O O Sr O O Sr O O Sr O O Sr O O Sr O O Sr O O Sr O O Sr O O Sr O O Sr O O Sr O S La F F La S S La F F La S S La F F La S S La F F La S S La F F La S S La F F La S S La F F La S S La F F La S S La F F La S S La F F La S S La F F La S S La F F La S", "substrate_atoms": 90, "positions_from_the_learned_potential_A": [[-0.0, 7.06, 6.82], [-1.77, 5.29, 7.62], [-0.0, 7.06, 8.33], [-1.78, 5.3, 10.17], [-3.54, 3.53, 10.92], [-1.77, 5.3, 11.66], [-3.53, 3.53, 13.48], [-1.77, 5.3, 14.23], [-3.53, 3.53, 14.98], [-1.77, 5.3, 16.8], [-3.53, 3.53, 17.55], [-1.77, 5.3, 18.3], [-3.53, 3.53, 20.12], [-1.76, 5.31, 20.88], [-3.53, 3.53, 21.6], [-1.8, 5.36, 23.42], [-3.53, 3.54, 24.07], [-1.78, 5.3, 24.93], [-3.54, 3.52, 6.82], [-1.77, 8.82, 7.62], [-3.53, 3.53, 8.33], [-1.78, 8.83, 10.17], [-3.54, 7.06, 10.92], [-1.77, 8.83, 11.66], [-3.53, 7.06, 13.48], [-1.77, 8.83, 14.23], [-3.53, 7.06, 14.98], [-1.77, 8.83, 16.8], [-3.53, 7.06, 17.55], [-1.77, 8.83, 18.3], [-3.53, 7.06, 20.12], [-1.77, 8.82, 20.88], [-3.55, 7.07, 21.62], [-1.73, 8.78, 23.42], [-3.56, 7.05, 24.23], [-1.75, 8.83, 24.93], [-3.54, 7.06, 6.82], [-5.3, 5.29, 7.62], [-3.53, 7.06, 8.33], [-5.31, 5.3, 10.17], [3.53, 7.06, 10.92], [-5.3, 5.3, 11.66], [0.0, 0.0, 13.48], [-5.3, 5.3, 14.23], [0.0, 0.0, 14.98], [-5.3, 5.3, 16.8], [0.0, 0.0, 17.55], [-5.3, 5.3, 18.3], [0.0, 0.0, 20.12], [-5.31, 5.3, 20.88], [-3.54, 10.57, 21.62], [-5.35, 5.27, 23.42], [-3.51, 10.57, 24.24], [-5.3, 5.28, 24.93], [3.53, 7.06, 6.82], [1.76, 5.29, 7.62], [-3.53, 10.59, 8.33], [1.76, 5.3, 10.17], [-0.0, 3.53, 10.92], [1.77, 5.3, 11.66], [-0.0, 3.53, 13.48], [1.77, 5.3, 14.23], [-0.0, 3.53, 14.98], [1.77, 5.3, 16.8], [-0.0, 3.53, 17.55], [1.77, 5.3, 18.3], [-0.0, 3.53, 20.12], [1.77, 5.3, 20.87], [0.01, 3.55, 21.62], [1.76, 5.3, 23.59], [-0.02, 3.56, 24.25], [1.77, 5.3, 25.1], [-0.0, 3.52, 6.82], [-1.77, 1.76, 7.62], [-0.0, 3.53, 8.33], [-1.78, 1.77, 10.17], [-0.0, 7.06, 10.92], [-1.77, 1.77, 11.66], [-0.0, 7.06, 13.48], [-1.77, 1.77, 14.23], [-0.0, 7.06, 14.98], [-1.77, 1.77, 16.8], [-0.0, 7.06, 17.55], [-1.77, 1.77, 18.3], [-0.0, 7.06, 20.12], [-1.76, 1.76, 20.88], [0.03, 7.06, 21.62], [-1.71, 1.81, 23.43], [0.02, 7.09, 24.25], [-1.76, 1.78, 24.93], [-1.8, 7.05, 46.94], [-2.68, 9.7, 46.0], [-3.57, 7.93, 44.35], [-0.92, 8.82, 44.35], [-1.81, 7.05, 42.71], [-2.69, 9.7, 41.84], [-1.81, 7.06, 39.73], [-2.69, 9.7, 38.86], [-3.57, 7.94, 37.23], [-0.92, 8.82, 37.23], [-1.81, 7.06, 35.6], [-2.69, 9.7, 34.73], [-1.81, 7.06, 32.62], [-2.7, 9.71, 31.76], [-3.56, 7.95, 30.11], [-0.93, 8.83, 30.12], [-1.8, 7.05, 28.5], [-2.7, 9.76, 27.55], [-3.57, 3.52, 46.94], [-4.45, 6.16, 46.0], [-5.33, 4.4, 44.35], [-2.68, 5.29, 44.35], [-3.57, 3.52, 42.71], [-4.45, 6.17, 41.84], [-3.57, 3.52, 39.73], [-4.45, 6.17, 38.86], [-5.34, 4.41, 37.23], [-2.69, 5.29, 37.23], [-3.57, 3.52, 35.6], [-4.45, 6.17, 34.73], [-3.57, 3.52, 32.62], [-4.45, 6.18, 31.76], [-5.33, 4.42, 30.12], [-2.67, 5.28, 30.12], [-3.57, 3.52, 28.51], [-4.4, 6.18, 27.56], [1.73, 5.28, 46.94], [0.85, 7.93, 46.0], [-0.03, 6.17, 44.35], [2.61, 7.05, 44.35], [1.72, 5.29, 42.71], [0.84, 7.94, 41.84], [1.73, 5.29, 39.73], [0.84, 7.94, 38.86], [-0.04, 6.17, 37.23], [2.61, 7.06, 37.23], [1.73, 5.29, 35.6], [0.84, 7.94, 34.73], [1.73, 5.29, 32.62], [0.84, 7.93, 31.76], [-0.04, 6.16, 30.11], [2.6, 7.06, 30.11], [1.73, 5.29, 28.4], [0.79, 7.93, 27.55], [-0.03, 1.75, 46.94], [-0.92, 4.4, 46.0], [-1.8, 2.64, 44.35], [0.85, 3.52, 44.35], [-0.04, 1.76, 42.71], [-0.92, 4.41, 41.84], [-0.04, 1.76, 39.73], [-0.92, 4.41, 38.86], [-1.81, 2.64, 37.23], [0.84, 3.52, 37.23], [-0.04, 1.76, 35.6], [-0.92, 4.41, 34.73], [-0.04, 1.76, 32.62], [-0.91, 4.4, 31.76], [-1.81, 2.63, 30.12], [0.86, 3.52, 30.11], [-0.04, 1.76, 28.5], [-0.91, 4.35, 27.56]], "relaxed_positions_A": [[-0.0, 7.06, 6.82], [-1.77, 5.29, 7.62], [-0.0, 7.06, 8.33], [-1.78, 5.3, 10.17], [-3.54, 3.53, 10.92], [-1.77, 5.3, 11.66], [-3.53, 3.53, 13.48], [-1.77, 5.3, 14.23], [-3.53, 3.53, 14.98], [-1.77, 5.3, 16.8], [-3.53, 3.53, 17.55], [-1.77, 5.3, 18.3], [-3.53, 3.53, 20.12], [-1.76, 5.31, 20.87], [-3.53, 3.53, 21.6], [-1.8, 5.36, 23.41], [-3.53, 3.53, 24.04], [-1.78, 5.3, 24.91], [-3.54, 3.52, 6.82], [-1.77, 8.82, 7.62], [-3.53, 3.53, 8.33], [-1.78, 8.83, 10.17], [-3.54, 7.06, 10.92], [-1.77, 8.83, 11.66], [-3.53, 7.06, 13.48], [-1.77, 8.83, 14.23], [-3.53, 7.06, 14.98], [-1.77, 8.83, 16.8], [-3.53, 7.06, 17.55], [-1.77, 8.83, 18.3], [-3.53, 7.06, 20.12], [-1.77, 8.82, 20.87], [-3.56, 7.07, 21.61], [-1.73, 8.77, 23.41], [-3.56, 7.04, 24.19], [-1.76, 8.83, 24.91], [-3.54, 7.06, 6.82], [-5.3, 5.29, 7.62], [-3.53, 7.06, 8.33], [-5.31, 5.3, 10.17], [3.53, 7.06, 10.92], [-5.3, 5.3, 11.66], [0.0, 0.0, 13.48], [-5.3, 5.3, 14.23], [0.0, 0.0, 14.98], [-5.3, 5.3, 16.8], [0.0, 0.0, 17.55], [-5.3, 5.3, 18.3], [0.0, 0.0, 20.12], [-5.31, 5.3, 20.87], [-3.54, 10.56, 21.61], [-5.36, 5.26, 23.41], [-3.51, 10.57, 24.2], [-5.3, 5.29, 24.91], [3.53, 7.06, 6.82], [1.76, 5.29, 7.62], [-3.53, 10.59, 8.33], [1.76, 5.3, 10.17], [-0.0, 3.53, 10.92], [1.77, 5.3, 11.66], [0.0, 3.53, 13.48], [1.77, 5.3, 14.23], [0.0, 3.53, 14.98], [1.77, 5.3, 16.8], [0.0, 3.53, 17.55], [1.77, 5.3, 18.3], [0.0, 3.53, 20.12], [1.77, 5.3, 20.85], [0.01, 3.56, 21.61], [1.76, 5.3, 23.6], [-0.02, 3.55, 24.2], [1.77, 5.3, 25.11], [-0.0, 3.52, 6.82], [-1.77, 1.76, 7.62], [-0.0, 3.53, 8.33], [-1.78, 1.77, 10.17], [-0.0, 7.06, 10.92], [-1.77, 1.77, 11.66], [0.0, 7.06, 13.48], [-1.77, 1.77, 14.23], [0.0, 7.06, 14.98], [-1.77, 1.77, 16.8], [0.0, 7.06, 17.55], [-1.77, 1.77, 18.3], [0.0, 7.06, 20.12], [-1.75, 1.76, 20.87], [0.03, 7.05, 21.61], [-1.71, 1.8, 23.42], [0.02, 7.09, 24.21], [-1.77, 1.78, 24.92], [-1.8, 7.05, 46.89], [-2.68, 9.69, 45.95], [-3.56, 7.93, 44.3], [-0.91, 8.82, 44.3], [-1.8, 7.05, 42.66], [-2.68, 9.7, 41.79], [-1.8, 7.05, 39.68], [-2.68, 9.7, 38.81], [-3.57, 7.94, 37.18], [-0.92, 8.82, 37.18], [-1.8, 7.05, 35.55], [-2.68, 9.7, 34.68], [-1.8, 7.05, 32.57], [-2.69, 9.71, 31.7], [-3.57, 7.95, 30.07], [-0.93, 8.83, 30.08], [-1.8, 7.05, 28.47], [-2.69, 9.76, 27.53], [-3.56, 3.52, 46.89], [-4.45, 6.16, 45.95], [-5.33, 4.4, 44.3], [-2.68, 5.29, 44.3], [-3.57, 3.52, 42.66], [-4.45, 6.17, 41.79], [-3.57, 3.52, 39.68], [-4.45, 6.17, 38.81], [-5.33, 4.41, 37.18], [-2.68, 5.29, 37.18], [-3.57, 3.52, 35.55], [-4.45, 6.17, 34.68], [-3.57, 3.52, 32.57], [-4.45, 6.18, 31.7], [-5.33, 4.42, 30.08], [-2.67, 5.28, 30.08], [-3.57, 3.52, 28.48], [-4.4, 6.18, 27.53], [1.74, 5.28, 46.89], [0.85, 7.93, 45.95], [-0.03, 6.17, 44.3], [2.62, 7.05, 44.3], [1.73, 5.29, 42.66], [0.85, 7.94, 41.79], [1.73, 5.29, 39.68], [0.85, 7.94, 38.81], [-0.04, 6.17, 37.18], [2.61, 7.05, 37.18], [1.73, 5.29, 35.55], [0.85, 7.94, 34.68], [1.73, 5.29, 32.57], [0.85, 7.93, 31.7], [-0.03, 6.16, 30.07], [2.6, 7.05, 30.07], [1.73, 5.29, 28.35], [0.8, 7.93, 27.53], [-0.03, 1.75, 46.89], [-0.91, 4.4, 45.95], [-1.8, 2.63, 44.3], [0.85, 3.52, 44.3], [-0.04, 1.76, 42.66], [-0.92, 4.41, 41.79], [-0.04, 1.76, 39.68], [-0.92, 4.41, 38.81], [-1.8, 2.64, 37.18], [0.85, 3.52, 37.18], [-0.04, 1.76, 35.55], [-0.92, 4.41, 34.68], [-0.04, 1.76, 32.57], [-0.91, 4.4, 31.7], [-1.81, 2.63, 30.08], [0.86, 3.53, 30.07], [-0.04, 1.76, 28.47], [-0.91, 4.36, 27.53]], "largest_force_eV_per_A": 0.027}, "run_times": ["structure search with the learned potential PET-MAD and D3 (162 atoms): 207 s on 16 vCPUs (Intel Xeon).", "r²SCAN+rVV10 potentials and edges of a bulk crystal in our DFT code, 2 runs (3 to 6 atoms): 7 to 9 s each on 16 vCPUs (Intel Xeon).", "HSE06 band edges of a bulk crystal in our DFT code, 2 runs (3 to 6 atoms): 8 to 19 s each on 16 vCPUs (Intel Xeon).", "r²SCAN+rVV10 relaxation of a slab in our DFT code, 3 runs (72 to 162 atoms): 32 to 345 s each on 16 vCPUs (AMD EPYC, Intel Xeon).", "r²SCAN+rVV10 single point of a slab in our DFT code, 3 runs (72 to 162 atoms): 84 to 228 s each on 16 vCPUs (AMD EPYC, Intel Xeon)."]}